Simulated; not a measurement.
{"formula": "FrNa3Li12Ge4O16", "space_group": "I4/m", "property": "Bader charges", "method": {"name": "r²SCAN, with Bader's analysis of the density", "program": "our DFT code", "known_error": "In our tests on over 100 crystals, our DFT code's and VASP's mean charges of an element differed by 0.01 e in the median, and by about 0.3 e at most, in perchlorates, where our DFT code's match a calculation with all the electrons."}, "notes": ["A Bader charge is not an oxidation state: in a salt it's usually smaller, and in an alloy it also counts how the atoms share the space.", "Our own script averages the atoms' charges, and gives any maximum of the density on a bond between two like atoms of a non-metal or metalloid to those atoms.", "The values leave out spin–orbit coupling.", "The remaining notes are on the crystal's structure and ground state.", "Nearly all the compounds of Fr from which the hull is built are copies of like elements' compounds, so a missing competing phase is likelier than usual.", "The gap in r²SCAN is typically 20 to 30% too narrow, by our tests."], "structure": {"cell": {"a": 11.169, "c": 6.506}, "sites": [["Fr", "2a", 0, 0, 0], ["Na", "2b", 0, 0, 0.5], ["Na", "4d", 0, 0.5, 0.25], ["Li", "8h", 0.079, 0.2849, 0], ["Li", "16i", 0.102, 0.7647, 0.2558], ["Ge", "8h", 0.2172, 0.5821, 0], ["O", "8h", 0.0946, 0.68, 0], ["O", "8h", 0.1615, 0.433, 0], ["O", "16i", 0.0916, 0.1956, 0.2759]], "relaxed_in": "r²SCAN", "starting_structure": "a guess, made by putting other elements into another crystal's structure, with its cell estimated from like compounds, by learned potentials and a fit to DFT's volumes"}, "values": {"mean_charges_e": {"Fr": 0.85, "Na": 0.88, "Li": 0.89, "Ge": 2.36, "O": -1.48}, "mean_basin_volumes_Å3": {"Fr": 31.3, "Na": 8.8, "Li": 3.1, "Ge": 8.1, "O": 17.4}}, "ground_state": {"method": "r²SCAN", "program": "our DFT code", "energy_above_hull_meV_per_atom": 6, "magnetic_order": "none"}, "run_times": {"this_property": ["Our DFT code, r²SCAN single point with Bader charges (36 atoms, 96 k-points): 20 s on 16 vCPUs (Intel Xeon)."]}}